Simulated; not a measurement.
{"subject": "Segregation of B to the Σ3 (110) twist boundary of Mo (bcc)", "series": ["Guests at the Σ3 (110) twist boundary of Mo (bcc), in which the guest changes", "B at the grain boundaries of Mo (bcc), in which the boundary changes", "B at the Σ3 (110) twist boundary of bcc metals, in which the host changes"], "method": "Plane-wave PAW r²SCAN, at a cutoff of 450 eV, with no spin–orbit coupling, zero-point energy or entropy. The periodic cell has 156 sites and one guest for every 0.84 nm² of the boundary, 9.5 Å from its images. Its size is fixed, and its second boundary, whose atoms are held, is 15.6 Å away. The learned potential PET-MAD proposed forms at the boundary from 72 starts. r²SCAN relaxed 7 of those forms, mostly the likeliest to be lowest. The perfect crystal, in a cell of 128 sites, was searched likewise. The starts had the guest both on sites and in holes, and an atom that it replaces goes to the perfect crystal. The boundary has more symmetry than the whole cell, so some of the forms that were relaxed may be near copies. Only the lowest of any that match is listed. A guest beside a vacancy wasn't tried, and a large one may lie lower there. Relaxations ran to 0.015 eV/Å, looser than the program's default, on 4 k-points with a Gaussian smearing of 0.25 eV. Each energy is a single point on 23 k-points, at a smearing of 0.15 eV, with a search for lower electronic states, extrapolated to no smearing. In those the program solves a few k-points and interpolates to the rest, which isn't its default, and the search's trials take a coarser mesh. The other cells' meshes are about as dense. The other methods are such single points on r²SCAN's lowest structures, scaled to their own volume of Mo: PBEsol (300 eV, lengths × 0.9932) and RPBE (300 eV, lengths × 1.008). Neighbours are an element's atoms up to 1.25 times as far as its nearest. A segregation energy is a form's energy less that of the guest's lowest form in the perfect crystal, so a negative one means that the boundary binds it. Whether the guest would dissolve or precipitate isn't tested.", "known_errors": "In our tests on 14 cases in metals, twice the area moved the lowest segregation energy by 0.04 eV on average (6% of the mean size, and at most 0.20 eV), and the change in the work of separation by 0.05 eV on average (5% of the mean size, and at most 0.39 eV). Harder searches on other potentials found a form over 0.05 eV lower, in the bulk or at the boundary, in none of 40 random cases, and on the faces in 1 of 40.", "lab_check": "This sort missed its lab check, of segregation energies in metals. Differences between guests' enthalpies in one metal were off by 0.43 eV, or 139% of their measured size. The median of three of our higher-energy boundaries stood for a polycrystal. Ours is the lowest site's energy at 0 K, while a measurement is made hot, and averages over many sites.", "clean_boundary": {"method": "r²SCAN", "crystal": "bcc", "sigma": 3, "disorientation_deg": 60.0, "energy_J_m2": 0.673, "excess_volume_A": 0.07, "work_of_separation_J_m2": 5.39, "roomiest_hole_radius_A": 1.93, "roomiest_hole_radius_in_the_bulk_A": 1.76, "repeat_in_coincidence_cells": 1, "found_by": "A search of 2,604 trials on interatomic potentials, ranked by the learned PET-MAD, varied the grains' slide, the boundary's number of atoms and its repeat, at the crystal's composition. r²SCAN relaxed the lowest candidates, and this is the lowest of those that ended soundly, or the simplest that ties with it."}, "in_the_perfect_crystal": [{"form": "interstitial", "r²SCAN": {"nearest_site_of_the_clean_cell_A": 1.58, "guest_to_neighbours_A": {"Mo": [1.98, 1.98, 2.2, 2.2, 2.21, 2.21]}, "guest_Voronoi_volume_A3": 9.6, "largest_move_of_the_host_A": 0.41, "guest_Bader_charge_e": -1.09}}, {"form": "in place of Mo", "r²SCAN": {"site_without_the_guest": {"neighbours": "14 Mo at a mean 2.91 Å", "Voronoi_volume_A3": 15.6}, "guest_off_that_site_A": 0.5, "guest_to_neighbours_A": {"Mo": [2.45, 2.45, 2.45, 2.46, 2.62, 3.02, 3.02, 3.03, 3.03]}, "guest_Voronoi_volume_A3": 14.9, "largest_move_of_the_host_A": 0.05, "guest_Bader_charge_e": -0.77, "above_the_lowest_eV": 0.35}}], "at_the_boundary": [{"form": "interstitial, on the plane", "r²SCAN": {"nearest_site_of_the_clean_cell_A": 1.87, "guest_to_neighbours_A": {"Mo": [2.07, 2.08, 2.09, 2.1, 2.23, 2.23]}, "guest_Voronoi_volume_A3": 9.7, "largest_move_of_the_host_A": 0.22, "guest_Bader_charge_e": -1.11, "segregation_energy_eV": -1.27}}, {"form": "interstitial, on the plane", "r²SCAN": {"nearest_site_of_the_clean_cell_A": 1.61, "guest_to_neighbours_A": {"Mo": [2.01, 2.03, 2.17, 2.23, 2.26, 2.35]}, "guest_Voronoi_volume_A3": 10.1, "largest_move_of_the_host_A": 0.41, "guest_Bader_charge_e": -1.06, "segregation_energy_eV": -0.89}}, {"form": "interstitial, 1.1 Å from the plane", "r²SCAN": {"nearest_site_of_the_clean_cell_A": 1.57, "guest_to_neighbours_A": {"Mo": [2.04, 2.04, 2.2, 2.2, 2.21, 2.22]}, "guest_Voronoi_volume_A3": 9.9, "largest_move_of_the_host_A": 0.47, "guest_Bader_charge_e": -1.12, "segregation_energy_eV": -0.85}}, {"form": "interstitial, 2.2 Å from the plane", "r²SCAN": {"nearest_site_of_the_clean_cell_A": 1.41, "guest_to_neighbours_A": {"Mo": [2.01, 2.03, 2.18, 2.2, 2.2, 2.2]}, "guest_Voronoi_volume_A3": 9.7, "largest_move_of_the_host_A": 0.63, "guest_Bader_charge_e": -1.11, "segregation_energy_eV": -0.66}}], "lowest_form": {"segregation_energy_eV": {"r²SCAN": -1.27, "PBEsol": -1.24, "RPBE": -1.17}, "agreement": "The methods agree on the sign. In r²SCAN, PBEsol and RPBE the boundary binds the guest. They span 0.10 eV, or 8% of the largest."}, "cohesion": {"method": "The cell is parted at the weakest cut that was found for the clean boundary (others may be as weak) by 13 Å of vacuum, with a dipole correction, and relaxed. The change in the work of separation is the guest's energy on the faces less that in its lowest form at the boundary (Rice and Wang's measure), so a positive one strengthens it and a negative one embrittles it. This is ideal brittle parting, with no plasticity, and it matters only as far as the guest gathers there. r²SCAN relaxed 3 of the potential's forms on the faces.", "lab_check": "This sort passed its lab check, of the sign of a guest's effect on cohesion in metals. Most of those measurements are loose, and the size of the change is unchecked.", "with_the_guest_in_its_lowest_form_on_or_just_under_either_face": {"form": "added, 1.3 Å beyond the outermost plane of a face", "r²SCAN": {"guest_to_neighbours_A": {"Mo": [2.08, 2.08, 2.44, 2.44]}, "largest_move_of_the_host_A": 0.15, "guest_Bader_charge_e": -0.74, "change_in_work_function_eV": 0.24, "segregation_energy_eV": -1.71}, "change_in_work_of_separation_eV_per_guest": {"r²SCAN": -0.45, "PBEsol": -0.37, "RPBE": -0.32}, "at_this_coverage": {"r²SCAN": {"J_m2": -0.09, "percent_of_the_clean_work": -1.6}}, "agreement": "The methods agree on the sign. In r²SCAN, PBEsol and RPBE it lowers the work of separation of the boundary. They span 0.13 eV, or 29% of the largest."}, "with_the_guest_left_where_that_cut_finds_it": "the same form"}, "structure": {"about": "The lowest form at the boundary, relaxed in r²SCAN, in Å, from the guest outwards. The boundary is normal to z.", "cell": [[7.718, 5.457, 0.0], [-7.718, 5.457, 0.0], [-1.294, -1.03, 29.101]], "atoms": "B 0.00 0.00 0.00; Mo 0.72 1.46 1.29; Mo -0.70 1.49 -1.28; Mo -0.74 -1.45 -1.31; Mo 0.74 -1.49 1.28; Mo -1.89 -0.37 1.12; Mo 1.90 -0.34 -1.12; Mo -1.92 2.36 1.12; Mo 1.93 2.39 -1.13; Mo 3.23 0.50 1.19; Mo -3.22 0.56 -1.20; Mo -0.61 0.49 3.41; Mo 0.62 0.54 -3.41; Mo 1.92 -3.10 -1.12; Mo -1.91 -3.14 1.12; Mo 1.96 -0.41 3.42; Mo -1.95 -0.36 -3.43; Mo -3.24 -2.19 -1.20; Mo 0.64 -2.20 -3.41; Mo 3.24 -2.25 1.19; Mo -0.63 -2.25 3.41; Mo -0.66 -4.08 -1.19; Mo 0.66 -4.12 1.19; Mo 0.66 4.14 1.19; Mo -0.65 4.19 -1.19; Mo 1.97 2.33 3.44; Mo -1.96 2.38 -3.44; Mo -4.50 0.50 1.18; Mo 4.51 0.56 -1.19; Mo -0.63 3.23 3.40; Mo 0.64 3.28 -3.40; Mo 3.19 -1.27 -3.39; Mo -3.18 -1.32 3.39; Mo -3.19 1.39 3.39; Mo 3.19 1.44 -3.39; Mo -1.96 -3.12 -3.44; Mo 1.97 -3.16 3.43; Mo 4.49 -2.16 -1.20; Mo -4.48 -2.21 1.19; Mo -4.52 -1.28 -3.40; Mo 0.66 -1.34 5.62; Mo -0.66 -1.28 -5.63; Mo 4.53 -1.33 3.40; Mo 4.53 1.40 3.39; Mo 0.66 1.40 5.62; Mo -4.52 1.45 -3.39; Mo -0.65 1.45 -5.63; Mo -5.78 -0.38 -1.12; Mo 5.79 -0.41 1.12; Mo -1.91 -0.42 5.61; Mo 1.92 -0.37 -5.62; Mo 0.63 -4.92 -3.40; Mo -0.63 -4.96 3.40; Mo -1.91 2.31 5.61; Mo 1.91 2.36 -5.62; Mo 3.24 0.49 5.62; Mo -3.23 0.55 -5.63; Mo 1.92 -3.10 -5.62; Mo -5.76 -0.42 3.41; Mo -1.91 -3.15 5.61; Mo 5.77 -0.37 -3.41; Mo -3.23 -2.19 -5.63; Mo 3.24 -2.24 5.62; Mo -0.65 -4.01 -5.63; Mo 0.66 -4.06 5.62; Mo 0.66 4.13 5.62; Mo -0.65 4.18 -5.63; Mo -4.48 0.49 5.62; Mo 4.48 0.54 -5.63; Mo 4.49 -2.18 -5.62; Mo -4.48 -2.24 5.62; Mo -0.63 0.48 7.84; Mo 0.64 0.54 -7.85; Mo 5.80 -0.42 5.61; Mo -5.80 -0.36 -5.62; Mo 1.94 -0.42 7.84; Mo -1.94 -0.37 -7.85; Mo 0.64 -2.19 -7.85; Mo -0.63 -2.25 7.84; Mo 1.94 2.31 7.84; Mo -1.94 2.36 -7.85; Mo -0.63 3.21 7.84; Mo 0.64 3.27 -7.85; Mo 3.20 -1.27 -7.85; Mo -3.20 -1.33 7.85; Mo -3.20 1.40 7.85; Mo 3.21 1.45 -7.85; Mo -1.94 -3.10 -7.85; Mo 1.94 -3.15 7.84; Mo -4.51 -1.28 -7.85; Mo 4.52 -1.33 7.85; Mo 4.51 1.40 7.85; Mo -4.51 1.45 -7.85; Mo 0.64 -4.92 -7.85; Mo -0.63 -4.97 7.84; Mo -5.77 -0.42 7.84; Mo 5.78 -0.37 -7.85; Mo 0.65 -1.33 10.05; Mo 0.65 1.40 10.05; Mo -0.64 -1.28 -10.08; Mo -0.64 1.45 -10.08; Mo -1.92 -0.42 10.06; Mo 1.93 -0.37 -10.08; Mo -1.92 2.31 10.06; Mo 1.93 2.36 -10.08; Mo 3.23 0.48 10.06; Mo -3.22 0.55 -10.08; Mo -1.92 -3.15 10.06; Mo 1.93 -3.10 -10.08; Mo -3.22 -2.18 -10.07; Mo 3.23 -2.25 10.06; Mo 0.65 -4.06 10.05; Mo -0.64 -4.01 -10.08; Mo 0.65 4.12 10.05; Mo -0.64 4.18 -10.08; Mo -4.49 0.48 10.06; Mo 4.50 0.55 -10.08; Mo -4.49 -2.25 10.06; Mo 4.50 -2.18 -10.08; Mo 5.79 -0.42 10.06; Mo -5.79 -0.37 -10.08; Mo -0.63 0.47 12.25; Mo 0.65 0.55 -12.30; Mo 1.92 -0.41 12.25; Mo -1.93 -0.37 -12.28; Mo -0.63 -2.25 12.25; Mo 0.65 -2.18 -12.30; Mo 1.92 2.32 12.25; Mo -1.93 2.36 -12.29; Mo -0.63 3.20 12.25; Mo 0.65 3.28 -12.30; Mo 3.22 -1.28 -12.30; Mo 1.92 -3.14 12.25; Mo 3.22 1.45 -12.30; Mo -3.21 -1.35 12.32; Mo -3.21 1.38 12.32; Mo -1.93 -3.10 -12.29; Mo -4.50 -1.28 -12.30; Mo -4.50 1.45 -12.30; Mo 4.50 -1.35 12.32; Mo 4.50 1.38 12.32; Mo -0.63 -4.98 12.25; Mo 0.65 -4.91 -12.30; Mo -5.79 -0.41 12.25; Mo 5.79 -0.37 -12.28; Mo -0.65 -1.29 -14.48; Mo -0.65 1.43 -14.48; Mo 0.64 1.35 14.54; Mo 0.64 -1.38 14.54; Mo -3.20 0.56 -14.49; Mo -3.20 -2.17 -14.49; Mo -0.65 -4.02 -14.48; Mo -0.65 4.16 -14.48; Mo 0.64 -4.11 14.54; Mo 4.52 0.56 -14.49; Mo 4.52 -2.17 -14.49; Mo -7.07 -1.38 14.54"}, "run_times": ["relaxations with the learned potential PET-MAD, which propose the guest's sites, 3 runs (128 to 156 atoms): 59 to 316 s each on 16 vCPUs (AMD EPYC).", "r²SCAN relaxation, 14 runs (128 to 157 atoms): 170 to 1,322 s each on 8 vCPUs (AMD EPYC, Intel Xeon).", "r²SCAN single point, with a search for lower electronic states, in the DFT code, 2 runs (128 to 156 atoms): 340 to 2,015 s each on 16 vCPUs (AMD EPYC).", "r²SCAN single point, with a search for lower electronic states, in the DFT code (129 atoms): 31 s on one H100.", "r²SCAN single point, with a search for lower electronic states, in the DFT code, 9 runs (128 to 157 atoms): 36 to 86 s each on one H200.", "PBEsol stresses of the perfect crystal, for its lattice, in the DFT code (1 atoms): 5 s on 16 vCPUs (AMD EPYC).", "PBEsol single point, with a search for lower electronic states, in the DFT code, 5 runs (129 to 157 atoms): 22 to 30 s each on one H200.", "PBEsol single point, with a search for lower electronic states, in the DFT code (128 atoms): 144 s on 16 vCPUs (AMD EPYC).", "RPBE stresses of the perfect crystal, for its lattice, in the DFT code (1 atoms): 4 s on 16 vCPUs (AMD EPYC).", "RPBE single point, with a search for lower electronic states, in the DFT code (129 atoms): 24 s on one H100.", "RPBE single point, with a search for lower electronic states, in the DFT code (128 atoms): 100 s on 16 vCPUs (AMD EPYC).", "RPBE single point, with a search for lower electronic states, in the DFT code, 4 runs (156 to 157 atoms): 22 to 37 s each on one H200.", "r²SCAN relaxation, 5 runs (156 to 157 atoms): 13 to 24 s each on one H200.", "r²SCAN relaxation (157 atoms): 482 s on 16 vCPUs (Intel Xeon)."]}